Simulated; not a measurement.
{"film": "amorphous In–Ga oxide (In:Ga = 1:1)", "defect": "an added N₂ molecule", "series": "N₂ molecules in amorphous In–Ga oxide (In:Ga = 1:1), from site to site", "method": "Plane-wave PAW DFT in our DFT code, at the one k-point (¼, ¼, ¼) and at the film's own fixed lattice. r²SCAN found the structures, with the middle of a smooth cutoff at 330 eV in the searches and then at 540 eV. HSE06, DD-PBE0 and HISS are single points at those structures, at 510 eV. DD-PBE0 has 1/ε∞ = 0.275 of exact exchange, by the film's calculated ε∞, and HISS is a double range-separated hybrid. An even number of electrons was relaxed without spin, and then tested for a lower magnetic state in r²SCAN, but not in the hybrids. \"HSE06, relaxed\" is no single point, but has each structure converged again in HSE06. At each charge DFT relaxed starting structures about the site. Where a first round of those gave a form of the wanted sort, with an even number of electrons, a learned potential proposed more. The lowest form of that sort was taken, which needn't be the lowest in the cell. Where hops were searched, it then settled, step by step, into any lower minimum that it reaches with its charge kept, either over less than 0.2 eV or, if that minimum is no hop away, by a way no higher than its lowest hop. The film wasn't annealed about it. Only whole, neutral N₂ was searched. The first starts lay within about 3.5 Å of the chosen O, and were followed wherever they relaxed to. No dispersion correction was added, which would lower a molecule's energy in the film. Its turning and rattling are treated as harmonic vibrations, which is crude in a wide void. A formation energy counts from the free molecule at rest. The edges are from a 2×2×2 mesh through Γ. Electrons that spread over more than a quarter of the atoms are the band's, and give no value. Atoms' charges and spins, lengths and harmonic wavenumbers are r²SCAN's, the last with all but the defect's own atoms held. A free energy adds the ideal gases, those atoms' modes and an O₂'s spin states, less the chosen O's three modes for each O of the film that those atoms include or replace, and no other change in the film's vibrations or edges. To see whether the glass itself had relaxed, each of r²SCAN's forms was undone and relaxed, which can miss a gain. A form one hop away wasn't, and may include one. It's the end of a hop that was recorded, and others may end lower. In, Ga and Zn count as bonded to O, F or N within 2.65, 2.35 and 2.5 Å, and to Cl within 0.35 more. Two anions are bonded within 2.1 Å, or 2.3 with Cl. A metal's count of O leaves out an added O₂. Its bond to O is broken or made if it passes that length by 0.15 Å on both sides. Coordinates are in Å from the middle of the defect's anions, or from the O that has most of a lone hole, as are a form's distances to the chosen site and to other forms. The film's change leaves out any atom that is added or taken out, with its bonds.", "film's_making": "The film is modelled by 8 cubic, periodic and stoichiometric cells of 180 atoms, with no surface and no hydrogen of their own. A learned potential cooled each from a melt, at 10 K/ps from 1,900 to 700 K, at no pressure. r²SCAN relaxed the cells to zero pressure, though a cube keeps a shear stress of about 1 GPa, and aged them: it put a vacancy (neutral, and +2) or a proton at each O, or a hydride beside each metal atom, relaxed, undid that and relaxed again, and kept any form that was over 0.04 eV lower with no O–O or metal–metal bond. A wider search can still find lower ones. A sputtered or ALD film isn't made so, and its structure may differ.", "known_errors": "At 30 sites of ten such defects in three compositions, r²SCAN's search was repeated with up to twice the starts and other random shakes. Of their 55 forms, 51 kept their energy within 0.05 eV. The other four differed by 0.3 to 0.5 eV (20 to 35% of r²SCAN's mean gap), two each way, so a search can miss a lower form. In cells four times as large, relaxed again in r²SCAN at the lower cutoff and with no new search, 55 formation energies moved by 0.13 eV, and 39 levels by 0.12 (root mean squares; both about 9% of that gap). Those of charged added O, of two holes and of two trapped electrons moved by up to 0.5. At the same structures, 16 r²SCAN levels differed in VASP by 0.04 eV, and 47 formation energies by 0.08 (root mean squares; 3 and 6% of that gap).", "lab_check": "No energy or level of this defect in an amorphous film was compared with a measurement, so those and their trends with composition are unchecked.", "cell": {"atoms": "In36 Ga36 O108", "side_Å": 13.14, "film's_density_g/cm³": 6.02}, "site": "cell 1, site 130, an O that was chosen beside its cell's widest void", "cell's_gap_eV": {"r²SCAN": 1.6, "HSE06": 2.63, "DD-PBE0": 3.58, "HISS": 3.61, "HSE06, relaxed": 2.66}, "charges": [{"charge": "0", "starting_structures": "27", "it_is": "an N₂ molecule", "bonds": ["N–N at 1.095 Å"], "its_anions": [{"atom": "N", "its_metals_(and_how_many_O_each_has)": "none", "Bader_charge_e": -0.06}, {"atom": "N", "its_metals_(and_how_many_O_each_has)": "none", "Bader_charge_e": -0.06}], "from_the_chosen_site_Å": 2.39, "film's_change": {"furthest_move": "O by 0.44 Å", "bonds_broken": "1 Ga–O", "bonds_made": "1 In–O"}, "atoms_within_3.5_Å_xyz": "N 0.38 -0.37 -0.14; N -0.38 0.37 0.14; O 1.23 1.85 1.60; O -2.36 -1.36 0.49; O 1.26 -0.29 -2.55; O 1.56 -1.42 1.94; Ga -0.48 2.08 2.07; O -2.22 0.95 -1.88; Ga 2.86 -0.74 0.84; O -0.71 0.39 2.98; In 0.57 -2.30 -2.04; Ga -2.64 -1.06 -1.34; O 0.04 -3.15 -0.25; In -0.50 0.61 -3.09; O -0.03 3.08 -0.91; O -1.30 -1.36 -2.62; O 3.12 0.79 -0.19; In 1.85 2.73 -0.16; O -2.02 2.49 1.18; In -2.21 -0.94 2.46", "its_own_atoms'_wavenumbers_cm⁻¹": [2369, 297, 240, 191, 184, 174], "formation_energy_eV": {"r²SCAN": 1.04, "HSE06": 1.43, "DD-PBE0": 1.4, "HISS": 1.29, "HSE06, relaxed": 1.44}, "to_add_for_a_free_energy_eV": {"against": "1 bar of N₂", "100 °C": 0.62}}], "note_on_the_runs": "A run of rough relaxations has up to four, with the time of all and the steps of the longest.", "run_times": ["rough r²SCAN relaxations of a search, in our DFT code, 8 runs (180 to 182 atoms): 81 to 2,625 s each on 4 vCPUs (AMD EPYC, Intel Xeon).", "relaxations with a learned potential, and not DFT (182 atoms): 9 s on one shared H100.", "r²SCAN relaxation and single point, in our DFT code, 2 runs (180 to 182 atoms): 167 to 435 s each on 8 vCPUs (AMD EPYC, Intel Xeon).", "single points in HSE06, DD-PBE0, HISS, with the search for lower states, in our DFT code (182 atoms): 43 s on one H100.", "HSE06 relaxation and single point, in our DFT code (182 atoms): 26 s on one H100.", "r²SCAN force constants by finite differences, in our DFT code, 2 runs (180 to 182 atoms): 190 to 601 s each on 8 vCPUs (AMD EPYC, Intel Xeon).", "the molecule N₂ in each method, with its modes, in our DFT code (2 atoms): 189 s on 8 vCPUs (AMD EPYC).", "rough r²SCAN relaxations of a search, in our DFT code (180 atoms): 9 s on one H200.", "r²SCAN relaxation and single point, in our DFT code (180 atoms): 14 s on one H200.", "single points in HSE06, DD-PBE0, HISS, with the search for lower states, in our DFT code (180 atoms): 38 s on one H200.", "HSE06 relaxation and single point, in our DFT code (180 atoms): 20 s on one H200.", "single points in r²SCAN, HSE06, DD-PBE0, HISS, with the search for lower states, in our DFT code (180 atoms): 132 s on one H200.", "single points in HSE06, with the search for lower states, in our DFT code (180 atoms): 41 s on one H200."]}